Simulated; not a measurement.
{"series": "Pairs of Ga on a site of Si with a defect between the sites in 4H-SiC, at the charge +1", "what_changes": "the partner", "about": "These values are gathered from the members' own records, and the series may have further members that aren't given here. A pair of members is compared in the methods that have both. The methods disagree on it if two put it in opposite orders, each by more than any stated margin, and it's otherwise too close to tell if one is within that margin. Signs are counted likewise. A percentage is null where the mean size is within the margin. Agreement between methods doesn't show that they're right.", "quantities": [{"quantity": "the relaxation volume with the Fermi level tied to the conduction band's edge, in Å³", "methods_and_checks": ["Plane-wave PAW DFT, from supercells' stresses, with each method on its own lattice. Against measurements, and as a share of their mean size, HSE06 missed the volumes of 12 dopants in Si, Ge, GaAs and diamond by 20% on average, the pressure shifts of 16 levels in Si, Ge, GaAs and InP by 19%, and the traceless dipoles of 6 defects in Si and diamond by 26%, with every clear sign right. Most of those levels' shifts are largely the band's own. No other host was checked, and so no oxide or nitride."], "members": [{"member": "an interstitial C", "HSE06": 15.2, "DD-r²SCAN": 15.3, "r²SCAN": 15.4}, {"member": "an interstitial O", "HSE06": 14.5, "DD-r²SCAN": 14.4, "r²SCAN": 14.5}], "agreement": {"margin": 0.7, "all methods": {"on_each_member's_sign": {"agree": 2, "disagree": 0}, "on_each_pair's_order": {"agree": 0, "disagree": 0, "too_close_to_tell": 1}}, "DD-r²SCAN against HSE06": {"on_each_member's_sign": {"agree": 2, "disagree": 0}, "on_each_pair's_order": {"agree": 0, "disagree": 0, "too_close_to_tell": 1}, "mean_difference": 0.0, "mean_absolute_difference_as_percent_of_the_mean_size": 0.7, "mean_absolute_difference_in_changes_between_members_as_percent_of_their_mean_size": null}, "r²SCAN against HSE06": {"on_each_member's_sign": {"agree": 2, "disagree": 0}, "on_each_pair's_order": {"agree": 0, "disagree": 0, "too_close_to_tell": 1}, "mean_difference": 0.1, "mean_absolute_difference_as_percent_of_the_mean_size": 0.7, "mean_absolute_difference_in_changes_between_members_as_percent_of_their_mean_size": null}}}]}